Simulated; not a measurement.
{"material": "P-3m1 SnSe₂(0001) on P6₃mc ZnO(0001)A", "family": "junctions of semiconductors and insulators", "design": {"substrate": "ZnO", "film": "SnSe2", "fit": 1}, "method": "One abrupt interface between two stoichiometric slabs in vacuum, at 0 K, with the film strained to the substrate. Indices are on the axes of each space group's standard setting. Each crystal was relaxed beforehand in r²SCAN+rVV10 in VASP. The learned potential PET-MAD ranked its faces and endings, and with D3 chose the arrangement, and but for magnetic metals and some other magnets set the film's thinning and inner displacements and each slab's far face, which DFT holds as they are. r²SCAN+rVV10 in our DFT code (PAW, 480 eV, dipole correction) relaxed up to 6 Å on each side of the interface, and the same atoms of each slab alone, for up to three pairs of endings. The values are those of the pair with the highest work of separation less the cost of its two cuts, which is the potential's less what the bare slabs gain in DFT. Band edges are those of the unstrained bulk crystals in HSE06, plus any spin–orbit shift from r²SCAN in VASP, lined up by the atoms' potentials in each slab's middle, and followed to the interface along any field there.", "check_against_measurements": {"summary": "The valence offsets were compared with published measurements on 103 pairs, whatever face was measured, and the conduction offsets on 40, many of them derived from measured gaps. They were 0.91 and 0.93 eV off (root mean square). Half of the valence offsets were within 0.38 eV, but 19 missed by over 1 eV, and the worst by 3.9 eV. Sorted afterwards, those with a face that is said to be made neutral by a partly filled plane, or with a warning of a field, did no better than predicting no change, and those with a gap of over 6 eV were about 1.2 eV off. The work and the dipole are unchecked. About a fifth of the library was added after this comparison: most of its magnets, ordered alloys and semimetals, every crystal of over 24 atoms, and those with Pr, Nd or a noble gas.", "properties": {"valence offset": {"bar": "missed, with a mean error in a change of 0.92 eV, against a bar of 0.35 and 1.76 for predicting no change", "least_change_taken_as_resolved": "0.95 eV"}, "conduction offset": {"bar": "missed, with a mean error in a change of 0.70 eV, against a bar of 0.35 and 1.42 for predicting no change", "least_change_taken_as_resolved": "0.95 eV"}}}, "warnings": ["Nothing tests how far the two crystals would react in time, or whether this interface could be grown. Other faces, endings or oxygen contents can give very different values."], "caution": "Some of these results are doubtful; see the notes after them.", "substrate": {"formula": "ZnO", "space_group": "P6_3mc", "lattice_lengths_A": [3.232, 3.232, 5.202], "face": "(0001)A", "cells_in_the_ending": 4, "outer_planes_before_relaxing": "Zn₃, O₄ at 0.6 Å, Zn₄ at 2.6 Å", "on_the_relaxed_bare_face": "each element's outermost atom lies at a depth of 0.0 Å for Zn and 0.2 Å for O", "hse06_gap_eV": 2.52, "r2scan_rvv10_gap_without_spin_orbit_coupling_eV": 1.19, "spin_orbit_coupling_included": true, "bare_ionisation_energy_eV": 6.13, "bare_electron_affinity_eV": 3.61}, "film": {"formula": "SnSe2", "space_group": "P-3m1", "lattice_lengths_A": [3.835, 3.835, 6.22], "face": "(0001)", "cells_in_the_ending": 1, "outer_planes_before_relaxing": "Se, Sn at 1.6 Å", "on_the_relaxed_bare_face": "each element's outermost atom lies at a depth of 0.0 Å for Se and 1.6 Å for Sn", "note": "The lattice lengths are the unstrained crystal's, and the bare levels the strained film's.", "hse06_gap_eV": 1.27, "r2scan_rvv10_gap_without_spin_orbit_coupling_eV": 0.89, "spin_orbit_coupling_included": true, "bare_ionisation_energy_eV": 6.34, "bare_electron_affinity_eV": 5.07}, "fit": "3 cells of SnSe₂(0001) on 4 of ZnO(0001)A, with [01-10] along [11-20], in 36.2 Å² and 108 atoms; the film is strained by −2.7% and −2.7% in the plane and +3.0% along its normal", "values": {"valence_offset_eV": -0.07, "conduction_offset_eV": -1.33, "work_of_separation_J_per_m2": 0.47, "shortest_distance_across_A": 2.82, "interface_dipole_eV": 0.13, "alignment": "between types I and II, as the two valence edges are nearly level"}, "standard_errors": {"valence_offset_eV": 0.14, "conduction_offset_eV": 0.14, "interface_dipole_eV": 0.14}, "definitions": {"valence_offset_eV": "The film's valence edge less the substrate's.", "conduction_offset_eV": "The film's conduction edge less the substrate's.", "work_of_separation_J_per_m2": "The energy to part the interface into two relaxed slabs, with the film still strained.", "shortest_distance_across_A": "The shortest distance between an atom of the substrate and one of the film.", "interface_dipole_eV": "How far joining raises the film's levels against the substrate's, from where a common vacuum level puts them.", "standard_errors": "Rough allowances for tied endings, a field in a slab, charge in r²SCAN's bands or a semimetal's gap on the k-mesh. They aren't statistical, and leave out the method's own error."}, "search": ["the learned potential PET-MAD, with D3's dispersion, relaxed 32 placings of 2 pairs of endings, and has a work of separation of 0.53 J/m² for this one", "ZnO(0001)A is made neutral by a partly filled outer plane, and ends, before relaxing and in 4 cells of its face, in Zn₃, O₄ at 0.6 Å, Zn₄ at 2.6 Å", "SnSe₂ ends, before relaxing and in one cell of its face, in Se, Sn at 1.6 Å"], "other_endings": ["in the same DFT with ZnO ending in O, Zn₄ at 2.0 Å, O₄ at 2.6 Å, which ranks 0.07 J/m² behind: valence offset +1.40 eV, conduction offset +0.15 eV, dipole +0.32 eV and work of separation 0.43 J/m², with a bare ionisation energy of 7.42 eV for ZnO and Se–O nearest across (its joined cell's furthest atom, of Se, moved 0.61 Å; less sure, for a field in a slab, next to no gap in the joined cell, states deep in a bare slab's gap and a rearranged bare slab)"], "bonding": "shortest distance across 2.82 Å (Se–Zn, the film's atom first); contacts within 1.17 times their covalent radii and 0.7 Å of both atoms' shortest: Se–Zn 8.3 per nm² at 2.82–2.83 Å", "structure": {"cell_A": [[6.464, 0.0, 0.0], [-3.232, 5.598, 0.0], [0.0, 0.0, 60.48]], "symbols": "Zn O O O O Zn Zn Zn Zn O O O O Zn Zn Zn Zn O O O O Zn Zn Zn Zn O O O O Zn Zn Zn Zn O O O O Zn Zn Zn Zn O O O O Zn Zn Zn Zn O O O O Zn Zn Zn Zn O O O O Zn Zn Zn Zn O O O O Zn Zn Zn Se Sn Se Se Sn Se Se Sn Se Se Sn Se Se Sn Se Se Sn Se Se Sn Se Se Sn Se Se Sn Se Se Sn Se Se Sn Se Se Sn Se", "substrate_atoms": 72, "positions_from_the_learned_potential_A": [[-1.61, 2.81, 6.74], [4.85, 1.05, 7.57], [3.32, 3.68, 7.57], [1.62, 0.94, 7.65], [-0.1, 3.69, 7.57], [1.62, 4.67, 7.97], [3.12, 1.81, 8.34], [-1.62, 4.8, 8.35], [0.11, 1.8, 8.34], [1.62, 4.66, 10.05], [3.23, 1.87, 10.29], [-1.62, 4.66, 10.29], [-0.01, 1.87, 10.29], [4.85, 0.89, 10.84], [3.19, 3.75, 10.84], [1.61, 0.93, 10.88], [0.04, 3.75, 10.84], [4.85, 0.93, 12.82], [3.23, 3.73, 12.82], [1.62, 0.93, 12.82], [-0.0, 3.73, 12.82], [1.62, 4.66, 13.45], [3.23, 1.87, 13.45], [-1.62, 4.66, 13.45], [-0.0, 1.87, 13.45], [1.62, 4.66, 15.43], [3.23, 1.87, 15.43], [-1.62, 4.66, 15.43], [-0.0, 1.87, 15.43], [4.85, 0.93, 16.05], [3.23, 3.73, 16.05], [1.62, 0.93, 16.05], [-0.0, 3.73, 16.05], [4.85, 0.93, 18.03], [3.23, 3.73, 18.03], [1.62, 0.93, 18.03], [-0.0, 3.73, 18.03], [1.62, 4.66, 18.65], [3.23, 1.87, 18.65], [-1.62, 4.66, 18.65], [-0.0, 1.87, 18.65], [1.62, 4.66, 20.63], [3.23, 1.87, 20.63], [-1.62, 4.66, 20.63], [-0.0, 1.87, 20.63], [4.85, 0.93, 21.25], [3.23, 3.73, 21.25], [1.62, 0.93, 21.25], [-0.0, 3.73, 21.25], [4.85, 0.93, 23.23], [3.23, 3.73, 23.23], [1.62, 0.93, 23.23], [-0.0, 3.73, 23.23], [1.62, 4.66, 23.85], [3.23, 1.87, 23.85], [-1.62, 4.66, 23.85], [-0.0, 1.87, 23.85], [1.62, 4.67, 25.79], [3.21, 1.91, 25.82], [-1.57, 4.66, 25.82], [-0.02, 1.83, 25.82], [4.8, 0.89, 26.5], [3.22, 3.79, 26.5], [1.62, 0.93, 26.39], [0.06, 3.71, 26.5], [4.69, 0.98, 28.42], [3.34, 3.86, 28.42], [1.62, 0.93, 28.43], [0.06, 3.58, 28.42], [3.16, 2.04, 28.79], [-1.44, 4.64, 28.79], [-0.11, 1.73, 28.79], [-1.62, 2.83, 53.74], [0.54, 2.83, 52.14], [-0.54, 0.96, 50.53], [4.84, 2.81, 47.39], [0.53, 2.82, 45.78], [5.91, 0.95, 44.17], [4.84, 2.81, 40.98], [0.53, 2.82, 39.37], [5.91, 0.95, 37.76], [4.84, 2.81, 34.7], [0.53, 2.78, 33.1], [-0.54, 0.94, 31.48], [1.61, 4.69, 53.74], [-2.69, 4.69, 52.14], [2.69, 2.83, 50.53], [1.6, 4.68, 47.39], [3.76, 4.68, 45.78], [2.68, 2.82, 44.17], [1.6, 4.68, 40.98], [3.76, 4.68, 39.37], [2.68, 2.82, 37.76], [1.61, 4.67, 34.65], [-2.67, 4.68, 33.1], [2.68, 2.8, 31.48], [1.61, 0.96, 53.74], [3.77, 0.96, 52.14], [-0.54, 4.69, 50.53], [1.6, 0.95, 47.39], [3.76, 0.95, 45.78], [-0.55, 4.68, 44.17], [1.6, 0.95, 40.98], [3.76, 0.95, 39.37], [-0.55, 4.68, 37.76], [1.61, 0.94, 34.71], [3.75, 0.96, 33.1], [-0.55, 4.68, 31.48]], "relaxed_positions_A": [[-1.61, 2.81, 6.74], [4.85, 1.05, 7.57], [3.32, 3.68, 7.57], [1.62, 0.94, 7.65], [-0.1, 3.69, 7.57], [1.62, 4.67, 7.97], [3.12, 1.81, 8.34], [-1.62, 4.8, 8.35], [0.11, 1.8, 8.34], [1.62, 4.66, 10.05], [3.23, 1.87, 10.29], [-1.62, 4.66, 10.29], [-0.01, 1.87, 10.29], [4.85, 0.89, 10.84], [3.19, 3.75, 10.84], [1.61, 0.93, 10.88], [0.04, 3.75, 10.84], [4.85, 0.93, 12.82], [3.23, 3.73, 12.82], [1.62, 0.93, 12.82], [0.0, 3.73, 12.82], [1.62, 4.66, 13.45], [3.23, 1.87, 13.45], [-1.62, 4.66, 13.45], [0.0, 1.87, 13.45], [1.62, 4.66, 15.43], [3.23, 1.87, 15.43], [-1.62, 4.66, 15.43], [0.0, 1.87, 15.43], [4.85, 0.93, 16.05], [3.23, 3.73, 16.05], [1.62, 0.93, 16.05], [0.0, 3.73, 16.05], [4.85, 0.93, 18.03], [3.23, 3.73, 18.03], [1.62, 0.93, 18.03], [0.0, 3.73, 18.03], [1.62, 4.66, 18.65], [3.23, 1.87, 18.65], [-1.62, 4.66, 18.65], [0.0, 1.87, 18.65], [1.62, 4.66, 20.63], [3.23, 1.87, 20.63], [-1.62, 4.66, 20.63], [0.0, 1.87, 20.63], [4.85, 0.93, 21.25], [3.23, 3.73, 21.25], [1.62, 0.93, 21.25], [0.0, 3.73, 21.25], [4.85, 0.93, 23.23], [3.23, 3.73, 23.23], [1.62, 0.93, 23.23], [0.0, 3.73, 23.23], [1.62, 4.66, 23.85], [3.23, 1.87, 23.85], [-1.62, 4.66, 23.85], [0.0, 1.87, 23.85], [1.62, 4.67, 25.8], [3.21, 1.91, 25.83], [-1.57, 4.66, 25.83], [-0.03, 1.83, 25.83], [4.8, 0.89, 26.49], [3.22, 3.8, 26.49], [1.62, 0.93, 26.38], [0.06, 3.71, 26.49], [4.69, 0.97, 28.42], [3.34, 3.86, 28.42], [1.62, 0.93, 28.44], [0.05, 3.58, 28.42], [3.17, 2.03, 28.78], [-1.44, 4.64, 28.78], [-0.11, 1.73, 28.78], [-1.6, 2.84, 53.83], [0.55, 2.84, 52.23], [-0.52, 0.97, 50.62], [4.85, 2.83, 47.48], [0.54, 2.83, 45.87], [5.93, 0.96, 44.26], [4.85, 2.83, 41.07], [0.54, 2.83, 39.46], [5.93, 0.96, 37.85], [4.84, 2.8, 34.68], [0.53, 2.78, 33.08], [-0.54, 0.94, 31.46], [1.63, 4.7, 53.83], [-2.68, 4.7, 52.23], [2.71, 2.84, 50.62], [1.62, 4.69, 47.48], [3.77, 4.69, 45.87], [2.7, 2.83, 44.26], [1.62, 4.69, 41.07], [3.77, 4.69, 39.46], [2.7, 2.83, 37.85], [1.61, 4.67, 34.65], [-2.68, 4.68, 33.08], [2.68, 2.8, 31.46], [1.63, 0.97, 53.83], [3.79, 0.97, 52.23], [-0.52, 4.7, 50.62], [1.62, 0.96, 47.48], [3.77, 0.96, 45.87], [-0.53, 4.69, 44.26], [1.62, 0.96, 41.07], [3.77, 0.96, 39.46], [-0.53, 4.69, 37.85], [1.61, 0.94, 34.7], [3.75, 0.96, 33.08], [-0.55, 4.68, 31.46]], "largest_force_eV_per_A": 0.024}, "notes_on_the_results": {"warnings": ["The slab of ZnO carries a field, by which its levels are put 0.95 eV higher at the interface than in its middle. The values are less sure for that.", "Alone, the slab of ZnO has states deep in its gap, as a face that isn't fully reconstructed does. Its bare levels, the dipole and the work may therefore be far from a real surface's, and so may the line-up where the crystals hardly bond.", "The joined cell has next to no gap in r²SCAN, so the offsets depend on how the states there are filled."]}, "run_times": ["structure search with the learned potential PET-MAD and D3 (108 atoms): 181 s on 16 vCPUs (Intel Xeon).", "r²SCAN+rVV10 potentials and edges of a bulk crystal in our DFT code, 2 runs (3 to 4 atoms): 4 to 5 s each on 16 vCPUs (AMD EPYC, Intel Xeon).", "HSE06 band edges of a bulk crystal in our DFT code, 2 runs (3 to 4 atoms): 6 to 13 s each on 16 vCPUs (AMD EPYC, Intel Xeon).", "r²SCAN+rVV10 relaxation of a slab in our DFT code, 5 runs (36 to 108 atoms): 42 to 918 s each on 16 vCPUs (AMD EPYC).", "r²SCAN+rVV10 single point of a slab in our DFT code, 5 runs (36 to 108 atoms): 30 to 188 s each on 16 vCPUs (AMD EPYC)."]}